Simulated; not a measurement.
{"series": "Thermal ALD on D0₂₃-ZrAl₃(110) from ZrCl4", "what_changes": "the co-reactant", "about": "These values are gathered from the members' own records, and the series may have further members that aren't given here. A pair of members is compared in the methods that have both. The methods disagree on it if two put it in opposite orders, each by more than any stated margin, and it's otherwise too close to tell if one is within that margin. Signs are counted likewise. A percentage is null where the mean size is within the margin. Agreement between methods doesn't show that they're right.", "quantities": [{"quantity": "the lowest temperature at which the film grows, limited or not, in K", "methods_and_checks": ["Our own mean-field simulations of thermal ALD on one face of the film, every 25 °C from 50 to 650 °C, with rate constants from plane-wave DFT: rev-vdW-DF2's structures and vibrations, and each functional's single points. The model has only the film's own surface and buries free carbon only where a quantity says so, so it can miss the decomposition that ends a real window. It assumes that by-products never return, so that an uphill cycle can run, that a dose of Si or B limits itself, and that just one layer of a compound film can react in a cycle, and mixes freely. It also assumes that H and a co-reactant's own species don't crowd the precursor's, though in DFT's layers they do. Many windows rest on that, so a note gives rev-vdW-DF2's value with shared crowding where it differs. Each cycle has its own list of steps, whose choice can change a carbon-bearing precursor's growth hundreds of times, and decide whether there is any. A full layer can jam, since a step's products need their whole size in it, which can give a false lack of growth. Growth can be very sensitive to those sizes: making one residue 7% smaller cut one cycle's a hundredfold, and giving fragments that differ only in H their own sizes, in place of one, moved some onsets by over 200 K, in several functionals alike. Growth counts as the film's where it's near its composition, the precursor doesn't go on depositing with its residues, and no one foreign solid stays favoured, with over one atom a nm² of its foreign elements on the face, through all the doses (in unlimited growth, the precursor's) of the last cycle, or of most of the last ones where they swing. One usually is after some dose, so a real film may be impure. Growth doesn't count as self-limited where a longer dose of the precursor, or of a co-reactant with Al or Zn, was found to raise the deposit steeply, to several layers. All four functionals put every checked deposition from a halide, a carbonyl or RuO4 too far uphill, by about half of its enthalpy's mean size, so a lack of growth, or etching, may be false even where they agree. This model missed our pass mark against published processes (70% of each outcome right, and temperatures within 50 K, better than guessing their median and 75% in order). So did an earlier version, whose cases guided its changes. It ran at its own doses, on flat faces, and is fitted to no case, but wasn't built blind to any. Growth counted, self-limited or not, at any temperature that the paper tried, unless one foreign solid stayed favoured. The figures are rev-vdW-DF2's. Its new cases are too few for a pass. Of 6 processes that grew the metal, it grew it in 3, but all of those are just old cases with one more dose. In 6 that grew an oxide or a nitride, it grew no metal, but nothing else either. For 7 precursors, its temperatures of decomposition were a mean 219 K from the published ones (42% of the absolute temperature; +162 K with its sign), or 120 K (23%; +40 K) if their carbon can become graphite, against 85 K for guessing their median. Many of the published ones are only upper bounds, and one is disputed. On the old cases, which are no test of the changes, it grew the metal in 19 of the 24 that did (RPBE in 4, and rev-vdW-DF2 in 2 if every adsorbate crowds every other), and wrongly in 3 of the 11 that didn't. It was off by 78 K (16%; +58 K) in 18 lowest reported temperatures of growth, against 47 K for guessing, and by 267 K (50%; +255 K) in 8 of decomposition, or 126 K (24%; +37 K) with graphite, against 86 K. Temperatures outside 50 to 650 °C count as those ends, and without graphite 9 of the 15 precursors didn't decompose below 650 °C. Most of the processes that grew the metal burn the ligands of Ru, Rh or Ir, and none confirms the model's growth from a chloride, or of a silicide or an aluminide. The model also missed our pass mark on published processes for Co, Cu, Ni, Pt, W and four nitrides, with no silicide or aluminide among them. They were listed beforehand, but the model was then changed after runs on closely related cycles, and a few weren't calculated. In rev-vdW-DF2 it grew the metal in 13 of 15 that did (7 if every adsorbate crowds every other, and 4 in RPBE), though two of those were only a Cu precursor's own decomposition. The count stayed at 13 until more of nitrogen's steps were added, which made it 14, but that came after these results had been seen, so the gain is no test. It grew the metal in just 2 of 12 more that had been set aside as poorer tests. It grew a conducting nitride in 2 of 10 that did, and only from 450 °C. Of 28 that gave an oxide, another nitride or nothing, it wrongly grew the conductor in 11 (4 with that crowding), and nothing in 14. With O₂ or O₃ as the only co-reactant, all 12 processes of Co, Cu, Ni and W really gave oxides, but it gave the metal in 7. It was off by a mean 122 K (23% of the absolute temperature; +89 K with its sign) in 11 lowest reported temperatures of growth, most of all on the nitrides, against 79 K for guessing their median. In 11 temperatures of decomposition, many only bounds and none on Cu or Ni, it was off by 264 K (51%; +264 K), or 135 K (26%; +84 K) with graphite, against 66 K. Those figures count as 650 °C the 2 that didn't grow below that, and the 7 that didn't decompose (1 with graphite)."], "members": [{"member": "Al(C2H5)3", "note": "None up to 923 K in rev-vdW-DF2, r²SCAN+rVV10 and optB88-vdW. The cycles already deposit from 523 K in rev-vdW-DF2 (solid ZrC), 573 K in r²SCAN+rVV10 (solid C), 523 K in optB88-vdW (solid ZrC) and 523 K in RPBE (solid C), and only the favouring of that solid keeps this from counting. How much of it would form wasn't calculated. In rev-vdW-DF2 at 350 to 400 °C a dose converts or removes nearly all of the main solid in the one layer within reach, so with a deeper reach it might go on.", "RPBE": 573.0}, {"member": "Al(CH3)2Cl and then H2", "note": "None up to 923 K in r²SCAN+rVV10 and optB88-vdW. With shared crowding, none. The cycles already deposit from 598 K in rev-vdW-DF2 (solid ZrC) and 573 K in r²SCAN+rVV10 (solid C), and only the favouring of that solid keeps this from counting. How much of it would form wasn't calculated. No calculated solid limits how fast AlHCl2 can leave, so that volatility is assumed. In rev-vdW-DF2 at 375 to 400 °C a dose converts or removes nearly all of the main solid in the one layer within reach, so with a deeper reach it might go on.", "rev-vdW-DF2": 723.0, "RPBE": 598.0}, {"member": "Al(CH3)3", "note": "None up to 923 K in rev-vdW-DF2, r²SCAN+rVV10 and optB88-vdW. The cycles already deposit from 548 K in rev-vdW-DF2 (solid ZrC), 573 K in r²SCAN+rVV10 (solid C), 548 K in optB88-vdW (solid ZrC) and 548 K in RPBE (solid ZrC), and only the favouring of that solid keeps this from counting. How much of it would form wasn't calculated. In rev-vdW-DF2 at 375 to 400 °C a dose converts or removes nearly all of the main solid in the one layer within reach, so with a deeper reach it might go on.", "RPBE": 573.0}, {"member": "Al(CH3)3 and then H2", "note": "None up to 923 K in r²SCAN+rVV10 and optB88-vdW. The cycles already deposit from 548 K in rev-vdW-DF2 (solid ZrC), 548 K in r²SCAN+rVV10 (solid C) and 648 K in optB88-vdW (solid ZrC), and only the favouring of that solid keeps this from counting. How much of it would form wasn't calculated. In rev-vdW-DF2 at 400 °C a dose converts or removes nearly all of the main solid in the one layer within reach, so with a deeper reach it might go on.", "rev-vdW-DF2": 723.0, "RPBE": 623.0}, {"member": "Al(CH3CH(CH2)CH3)3", "note": "None up to 923 K in rev-vdW-DF2, r²SCAN+rVV10 and optB88-vdW. In rev-vdW-DF2 at 300 to 400 °C a dose converts or removes nearly all of the main solid in the one layer within reach, so with a deeper reach it might go on.", "RPBE": 473.0}, {"member": "Al(N(CH3)2)3 and then H2", "note": "None up to 923 K in rev-vdW-DF2, r²SCAN+rVV10 and optB88-vdW. In rev-vdW-DF2 and r²SCAN+rVV10 it may lie at a temperature above 673 K whose equations couldn't be integrated. With shared crowding, 873 K. The cycles already deposit from 548 K in rev-vdW-DF2 (solid AlN) and 623 K in optB88-vdW (solid AlN), and only the favouring of that solid keeps this from counting. How much of it would form wasn't calculated. In rev-vdW-DF2 the equations couldn't be integrated at some temperatures up to 400 °C, which count as giving no growth. In rev-vdW-DF2 at 325 to 350 °C a dose converts or removes nearly all of the main solid in the one layer within reach, so with a deeper reach it might go on. Near or below the simulated amounts of N*, DFT's layers rebuild the face or react, so their saturation is unsure, and a real face may go on reacting.", "RPBE": 473.0}, {"member": "AlCl3 and then H2", "note": "None up to 923 K in rev-vdW-DF2, r²SCAN+rVV10, optB88-vdW and RPBE. In rev-vdW-DF2 at 350 to 400 °C a dose converts or removes nearly all of the main solid in the one layer within reach, so with a deeper reach it might go on."}, {"member": "AlH3(N(CH3)3)", "note": "None up to 923 K in rev-vdW-DF2, r²SCAN+rVV10, optB88-vdW and RPBE. No calculated solid limits how fast AlH2Cl, AlH3 and AlHCl2 can leave, so that volatility is assumed. In rev-vdW-DF2 at 325 to 400 °C a dose converts or removes nearly all of the main solid in the one layer within reach, so with a deeper reach it might go on."}, {"member": "AlI3 and then H2", "note": "None up to 923 K in rev-vdW-DF2, r²SCAN+rVV10, optB88-vdW and RPBE. In rev-vdW-DF2 at 350 to 400 °C a dose converts or removes nearly all of the main solid in the one layer within reach, so with a deeper reach it might go on. Near or below the simulated amounts of I*, DFT's layers rebuild the face or react, so their saturation is unsure, and a real face may go on reacting."}], "agreement": {"RPBE against rev-vdW-DF2": {"on_each_member's_sign": {"agree": 2, "disagree": 0}, "on_each_pair's_order": {"agree": 0, "disagree": 0, "too_close_to_tell": 1}, "mean_difference": -112.0, "mean_absolute_difference_as_percent_of_the_mean_size": 15.6, "mean_absolute_difference_in_changes_between_members_as_percent_of_their_mean_size": null}}}, {"quantity": "the width of the film's window of self-limited growth up to 400 °C, in K (25 for each temperature in it)", "methods_and_checks": ["Our own mean-field simulations of thermal ALD on one face of the film, every 25 °C from 50 to 650 °C, with rate constants from plane-wave DFT: rev-vdW-DF2's structures and vibrations, and each functional's single points. The model has only the film's own surface and buries free carbon only where a quantity says so, so it can miss the decomposition that ends a real window. It assumes that by-products never return, so that an uphill cycle can run, that a dose of Si or B limits itself, and that just one layer of a compound film can react in a cycle, and mixes freely. It also assumes that H and a co-reactant's own species don't crowd the precursor's, though in DFT's layers they do. Many windows rest on that, so a note gives rev-vdW-DF2's value with shared crowding where it differs. Each cycle has its own list of steps, whose choice can change a carbon-bearing precursor's growth hundreds of times, and decide whether there is any. A full layer can jam, since a step's products need their whole size in it, which can give a false lack of growth. Growth can be very sensitive to those sizes: making one residue 7% smaller cut one cycle's a hundredfold, and giving fragments that differ only in H their own sizes, in place of one, moved some onsets by over 200 K, in several functionals alike. Growth counts as the film's where it's near its composition, the precursor doesn't go on depositing with its residues, and no one foreign solid stays favoured, with over one atom a nm² of its foreign elements on the face, through all the doses (in unlimited growth, the precursor's) of the last cycle, or of most of the last ones where they swing. One usually is after some dose, so a real film may be impure. Growth doesn't count as self-limited where a longer dose of the precursor, or of a co-reactant with Al or Zn, was found to raise the deposit steeply, to several layers. All four functionals put every checked deposition from a halide, a carbonyl or RuO4 too far uphill, by about half of its enthalpy's mean size, so a lack of growth, or etching, may be false even where they agree. This model missed our pass mark against published processes (70% of each outcome right, and temperatures within 50 K, better than guessing their median and 75% in order). So did an earlier version, whose cases guided its changes. It ran at its own doses, on flat faces, and is fitted to no case, but wasn't built blind to any. Growth counted, self-limited or not, at any temperature that the paper tried, unless one foreign solid stayed favoured. The figures are rev-vdW-DF2's. Its new cases are too few for a pass. Of 6 processes that grew the metal, it grew it in 3, but all of those are just old cases with one more dose. In 6 that grew an oxide or a nitride, it grew no metal, but nothing else either. For 7 precursors, its temperatures of decomposition were a mean 219 K from the published ones (42% of the absolute temperature; +162 K with its sign), or 120 K (23%; +40 K) if their carbon can become graphite, against 85 K for guessing their median. Many of the published ones are only upper bounds, and one is disputed. On the old cases, which are no test of the changes, it grew the metal in 19 of the 24 that did (RPBE in 4, and rev-vdW-DF2 in 2 if every adsorbate crowds every other), and wrongly in 3 of the 11 that didn't. It was off by 78 K (16%; +58 K) in 18 lowest reported temperatures of growth, against 47 K for guessing, and by 267 K (50%; +255 K) in 8 of decomposition, or 126 K (24%; +37 K) with graphite, against 86 K. Temperatures outside 50 to 650 °C count as those ends, and without graphite 9 of the 15 precursors didn't decompose below 650 °C. Most of the processes that grew the metal burn the ligands of Ru, Rh or Ir, and none confirms the model's growth from a chloride, or of a silicide or an aluminide. The model also missed our pass mark on published processes for Co, Cu, Ni, Pt, W and four nitrides, with no silicide or aluminide among them. They were listed beforehand, but the model was then changed after runs on closely related cycles, and a few weren't calculated. In rev-vdW-DF2 it grew the metal in 13 of 15 that did (7 if every adsorbate crowds every other, and 4 in RPBE), though two of those were only a Cu precursor's own decomposition. The count stayed at 13 until more of nitrogen's steps were added, which made it 14, but that came after these results had been seen, so the gain is no test. It grew the metal in just 2 of 12 more that had been set aside as poorer tests. It grew a conducting nitride in 2 of 10 that did, and only from 450 °C. Of 28 that gave an oxide, another nitride or nothing, it wrongly grew the conductor in 11 (4 with that crowding), and nothing in 14. With O₂ or O₃ as the only co-reactant, all 12 processes of Co, Cu, Ni and W really gave oxides, but it gave the metal in 7. It was off by a mean 122 K (23% of the absolute temperature; +89 K with its sign) in 11 lowest reported temperatures of growth, most of all on the nitrides, against 79 K for guessing their median. In 11 temperatures of decomposition, many only bounds and none on Cu or Ni, it was off by 264 K (51%; +264 K), or 135 K (26%; +84 K) with graphite, against 66 K. Those figures count as 650 °C the 2 that didn't grow below that, and the 7 that didn't decompose (1 with graphite)."], "members": [{"member": "Al(C2H5)3", "note": "In rev-vdW-DF2 at 350 to 400 °C a dose converts or removes nearly all of the main solid in the one layer within reach, so with a deeper reach it might go on.", "rev-vdW-DF2": 0.0, "r²SCAN+rVV10": 0.0, "optB88-vdW": 0.0, "RPBE": 0.0}, {"member": "Al(CH3)2Cl and then H2", "note": "No calculated solid limits how fast AlHCl2 can leave, so that volatility is assumed. In rev-vdW-DF2 at 375 to 400 °C a dose converts or removes nearly all of the main solid in the one layer within reach, so with a deeper reach it might go on.", "rev-vdW-DF2": 0.0, "r²SCAN+rVV10": 0.0, "optB88-vdW": 0.0}, {"member": "Al(CH3)3", "note": "In rev-vdW-DF2 at 375 to 400 °C a dose converts or removes nearly all of the main solid in the one layer within reach, so with a deeper reach it might go on.", "rev-vdW-DF2": 0.0, "r²SCAN+rVV10": 0.0, "optB88-vdW": 0.0, "RPBE": 0.0}, {"member": "Al(CH3)3 and then H2", "note": "In rev-vdW-DF2 at 400 °C a dose converts or removes nearly all of the main solid in the one layer within reach, so with a deeper reach it might go on.", "rev-vdW-DF2": 0.0, "r²SCAN+rVV10": 0.0, "optB88-vdW": 0.0}, {"member": "Al(CH3CH(CH2)CH3)3", "note": "In rev-vdW-DF2 at 300 to 400 °C a dose converts or removes nearly all of the main solid in the one layer within reach, so with a deeper reach it might go on.", "rev-vdW-DF2": 0.0, "r²SCAN+rVV10": 0.0, "optB88-vdW": 0.0, "RPBE": 0.0}, {"member": "Al(N(CH3)2)3 and then H2", "note": "In rev-vdW-DF2 the equations couldn't be integrated at some temperatures up to 400 °C, which count as giving no growth. In rev-vdW-DF2 at 325 to 350 °C a dose converts or removes nearly all of the main solid in the one layer within reach, so with a deeper reach it might go on. Near or below the simulated amounts of N*, DFT's layers rebuild the face or react, so their saturation is unsure, and a real face may go on reacting.", "rev-vdW-DF2": 0.0, "r²SCAN+rVV10": 0.0, "optB88-vdW": 0.0, "RPBE": 0.0}, {"member": "AlCl3 and then H2", "note": "In rev-vdW-DF2 at 350 to 400 °C a dose converts or removes nearly all of the main solid in the one layer within reach, so with a deeper reach it might go on.", "rev-vdW-DF2": 0.0, "r²SCAN+rVV10": 0.0, "optB88-vdW": 0.0, "RPBE": 0.0}, {"member": "AlH3(N(CH3)3)", "note": "No calculated solid limits how fast AlH2Cl, AlH3 and AlHCl2 can leave, so that volatility is assumed. In rev-vdW-DF2 at 325 to 400 °C a dose converts or removes nearly all of the main solid in the one layer within reach, so with a deeper reach it might go on.", "rev-vdW-DF2": 0.0, "r²SCAN+rVV10": 0.0, "optB88-vdW": 0.0, "RPBE": 0.0}, {"member": "AlI3 and then H2", "note": "In rev-vdW-DF2 at 350 to 400 °C a dose converts or removes nearly all of the main solid in the one layer within reach, so with a deeper reach it might go on. Near or below the simulated amounts of I*, DFT's layers rebuild the face or react, so their saturation is unsure, and a real face may go on reacting.", "rev-vdW-DF2": 0.0, "r²SCAN+rVV10": 0.0, "optB88-vdW": 0.0, "RPBE": 0.0}]}]}